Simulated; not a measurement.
{"material": "P-3m1 HfS₂(0001) on R-3c Al₂O₃(0001)", "family": "junctions of semiconductors and insulators", "design": {"substrate": "Al2O3", "film": "HfS2", "fit": 1}, "method": "One abrupt interface between two stoichiometric slabs in vacuum, at 0 K, with the film strained to the substrate. Each crystal was relaxed beforehand in r²SCAN+rVV10 in VASP. The learned potential PET-MAD ranked its faces and endings, and with D3 chose the arrangement, and but for a ferromagnet set the film's thinning and inner displacements and each slab's far face, which DFT holds as they are. r²SCAN+rVV10 in our DFT code (PAW, 480 eV, dipole correction) relaxed up to 6 Å on each side of the interface, and the same atoms of each slab alone, for up to three pairs of endings. The values are those of the pair with the highest work of separation less what its two cuts cost in the potential. Band edges are those of the unstrained bulk crystals in HSE06, plus any spin–orbit shift from r²SCAN in VASP, lined up by the atoms' potentials in each slab's middle, and followed to the interface along any field there.", "check_against_measurements": {"summary": "The valence offsets were compared with published measurements on 103 pairs, whatever face was measured, and the conduction offsets on 40, many of them derived from measured gaps. They were 0.91 and 0.93 eV off (root mean square). Half of the valence offsets were within 0.38 eV, but 19 missed by over 1 eV, and the worst by 3.9 eV. Sorted afterwards, those with a face that is said to be made neutral by a partly filled plane, or with a warning of a field, did no better than predicting no change, and those with a gap of over 6 eV were about 1.2 eV off. The work and the dipole are unchecked. About a fifth of the library was added after this comparison: most of its magnets, ordered alloys and semimetals, every crystal of over 24 atoms, and those with Pr, Nd or a noble gas.", "properties": {"valence offset": {"bar": "missed, with a mean error in a change of 0.92 eV, against a bar of 0.35 and 1.76 for predicting no change", "least_change_taken_as_resolved": "0.95 eV"}, "conduction offset": {"bar": "missed, with a mean error in a change of 0.70 eV, against a bar of 0.35 and 1.42 for predicting no change", "least_change_taken_as_resolved": "0.95 eV"}}}, "known_limit": "Our DFT code often warns that a k-mesh, which is shifted off Γ, lacks the crystal's symmetry. For 107 bulk crystals with that warning, the HSE06 gaps were within 0.1 eV of VASP's. Its effect on the slabs is untested.", "warnings": ["Nothing tests whether the two crystals would react, or whether this interface could be grown. Other faces, endings or oxygen contents can give very different values."], "caution": "Some of these results are doubtful; see the notes after them.", "substrate": {"formula": "Al2O3", "space_group": "R-3c", "lattice_lengths_A": [4.749, 4.749, 12.952], "face": "(0001)", "cells_in_the_ending": 1, "outer_planes_before_relaxing": "Al, O₃ at 0.8 Å, Al at 1.7 Å, Al at 2.2 Å", "hse06_gap_eV": 8.2, "spin_orbit_coupling_included": false, "bare_ionisation_energy_eV": 7.6, "bare_electron_affinity_eV": -0.6}, "film": {"formula": "HfS2", "space_group": "P-3m1", "lattice_lengths_A": [3.63, 3.63, 5.885], "face": "(0001)", "cells_in_the_ending": 1, "outer_planes_before_relaxing": "S, Hf at 1.4 Å, S at 2.9 Å", "hse06_gap_eV": 1.85, "spin_orbit_coupling_included": true, "bare_ionisation_energy_eV": 6.79, "bare_electron_affinity_eV": 4.94}, "fit": "7 cells of HfS₂(0001) on 4 of Al₂O₃(0001), with [41-50] along [1-210], in 78.1 Å² and 244 atoms; the film is strained by −1.1% and −1.1% in the plane and +0.8% along its normal", "values": {"valence_offset_eV": 0.52, "conduction_offset_eV": -5.83, "work_of_separation_J_per_m2": 0.44, "shortest_distance_across_A": 2.63, "interface_dipole_eV": -0.29, "alignment": "straddling (type I), with the lower conduction edge in HfS₂ and the higher valence edge in HfS₂"}, "standard_errors": {}, "definitions": {"valence_offset_eV": "The film's valence edge less the substrate's.", "conduction_offset_eV": "The film's conduction edge less the substrate's.", "work_of_separation_J_per_m2": "The energy to part the interface into two relaxed slabs, with the film still strained.", "shortest_distance_across_A": "The shortest distance between an atom of the substrate and one of the film.", "interface_dipole_eV": "How far joining raises the film's levels against the substrate's, from where a common vacuum level puts them."}, "search": ["the learned potential PET-MAD, with D3's dispersion, relaxed 32 placings, and has a work of separation of 0.70 J/m² for this one", "Al₂O₃ ends, before relaxing and in one cell of its face, in Al, O₃ at 0.8 Å, Al at 1.7 Å, Al at 2.2 Å", "HfS₂ ends, before relaxing and in one cell of its face, in S, Hf at 1.4 Å, S at 2.9 Å"], "other_endings": [], "bonding": "shortest distance across 2.63 Å (S–Al, the film's atom first); contacts within 1.17 times their covalent radii and 0.7 Å of both atoms' shortest: S–Al 3.8 per nm² at 2.63–2.64 Å", "structure": {"cell_A": [[9.498, 0.0, 0.0], [-4.749, 8.226, 0.0], [0.0, 0.0, 53.76]], "symbols": "Al O O O Al Al O O O Al Al O O O Al Al O O O Al Al O O O Al Al O O O Al Al O O O Al Al O O O Al Al O O O Al Al O O O Al Al O O O Al Al O O O Al Al O O O Al Al O O O Al Al O O O Al Al O O O Al Al O O O Al Al O O O Al Al O O O Al Al O O O Al Al O O O Al Al O O O Al Al O O O Al Al O O O Al Al O O O Al Al O O O Al Al O O O Al Al O O O Al Al O O O Al Al O O O Al Al O O O Al Al O O O Al S Hf S S Hf S S Hf S S Hf S S Hf S S Hf S S Hf S S Hf S S Hf S S Hf S S Hf S S Hf S S Hf S S Hf S S Hf S S Hf S S Hf S S Hf S S Hf S S Hf S S Hf S S Hf S S Hf S S Hf S S Hf S S Hf S S Hf S S Hf S", "substrate_atoms": 160, "positions_from_the_learned_potential_A": [[0.0, 2.74, 7.46], [0.8, 1.27, 7.65], [0.87, 4.17, 7.65], [3.07, 2.78, 7.65], [2.37, 1.37, 8.53], [7.12, 4.11, 8.8], [1.64, 0.09, 9.8], [3.85, 1.37, 9.8], [1.63, 2.65, 9.8], [0.0, 2.74, 10.67], [2.37, 1.37, 11.13], [0.73, 4.0, 11.97], [-1.45, 2.74, 11.97], [0.73, 1.48, 11.97], [2.37, 4.11, 12.81], [0.0, 2.74, 13.3], [1.65, 2.85, 14.13], [-0.92, 4.11, 14.13], [4.02, 1.26, 14.13], [2.37, 1.37, 14.97], [0.0, 0.0, 15.45], [3.1, 2.63, 16.29], [0.92, 1.37, 16.29], [3.1, 0.11, 16.29], [-0.0, 2.74, 17.13], [2.37, 1.37, 17.61], [-0.73, 1.48, 18.45], [1.45, 2.74, 18.45], [-0.73, 4.0, 18.45], [2.37, 4.11, 19.33], [0.0, 2.75, 19.79], [0.74, 1.27, 20.61], [0.91, 4.13, 20.63], [3.09, 2.84, 20.63], [2.36, 1.39, 21.64], [9.49, 0.0, 21.89], [1.57, 0.1, 22.75], [3.86, 1.32, 22.75], [1.62, 2.71, 22.8], [-0.05, 2.75, 23.2], [-2.37, 6.86, 7.46], [-1.57, 5.38, 7.65], [3.25, 0.06, 7.65], [0.7, 6.89, 7.65], [0.0, 5.48, 8.53], [4.75, 8.23, 8.8], [-0.74, 4.2, 9.8], [1.48, 5.48, 9.8], [-0.74, 6.76, 9.8], [-2.37, 6.85, 10.67], [-0.0, 5.48, 11.13], [-1.65, 8.11, 11.97], [-3.83, 6.85, 11.97], [-1.65, 5.6, 11.97], [-0.0, 8.23, 12.81], [-2.37, 6.85, 13.3], [-0.73, 6.97, 14.13], [-3.29, 8.23, 14.13], [1.65, 5.37, 14.13], [-0.0, 5.48, 14.97], [-2.37, 4.11, 15.45], [0.73, 6.74, 16.29], [-1.45, 5.48, 16.29], [0.73, 4.22, 16.29], [-2.37, 6.85, 17.13], [0.0, 5.48, 17.61], [-3.1, 5.6, 18.45], [-0.92, 6.85, 18.45], [-3.1, 8.11, 18.45], [0.0, 8.22, 19.32], [-2.38, 6.86, 19.77], [-1.63, 5.39, 20.61], [3.27, 0.01, 20.61], [0.73, 6.95, 20.61], [0.02, 5.49, 21.64], [-2.37, 4.1, 21.89], [-0.79, 4.22, 22.75], [1.54, 5.47, 22.8], [-0.7, 6.82, 22.75], [-2.37, 6.86, 22.94], [4.75, 2.74, 7.46], [5.55, 1.27, 7.65], [5.62, 4.17, 7.65], [7.82, 2.78, 7.65], [7.12, 1.37, 8.53], [2.37, 4.11, 8.8], [6.39, 0.09, 9.8], [8.6, 1.37, 9.8], [6.38, 2.65, 9.8], [4.75, 2.74, 10.67], [7.12, 1.37, 11.13], [5.48, 4.0, 11.97], [3.29, 2.74, 11.97], [5.48, 1.48, 11.97], [7.12, 4.11, 12.81], [4.75, 2.74, 13.3], [6.4, 2.85, 14.13], [3.83, 4.11, 14.13], [8.77, 1.26, 14.13], [7.12, 1.37, 14.97], [4.75, 0.0, 15.45], [7.85, 2.63, 16.29], [5.67, 1.37, 16.29], [7.85, 0.11, 16.29], [4.75, 2.74, 17.13], [7.12, 1.37, 17.61], [4.02, 1.48, 18.45], [6.2, 2.74, 18.45], [4.02, 4.0, 18.45], [7.12, 4.11, 19.31], [4.74, 2.74, 19.79], [5.49, 1.27, 20.61], [5.65, 4.12, 20.61], [7.85, 2.83, 20.61], [7.12, 1.37, 21.64], [4.76, 0.01, 21.89], [6.32, 0.1, 22.77], [8.63, 1.31, 22.77], [6.42, 2.71, 22.77], [4.77, 2.69, 23.2], [2.38, 6.86, 7.46], [3.18, 5.38, 7.65], [8.0, 0.06, 7.65], [5.45, 6.89, 7.65], [4.75, 5.48, 8.53], [0.0, 8.23, 8.8], [4.01, 4.2, 9.8], [6.23, 5.48, 9.8], [4.01, 6.76, 9.8], [2.37, 6.85, 10.67], [4.75, 5.48, 11.13], [3.1, 8.11, 11.97], [0.92, 6.85, 11.97], [3.1, 5.6, 11.97], [4.75, 8.23, 12.81], [2.37, 6.85, 13.3], [4.02, 6.97, 14.13], [1.45, 8.23, 14.13], [6.4, 5.37, 14.13], [4.75, 5.48, 14.97], [2.37, 4.11, 15.45], [5.48, 6.74, 16.29], [3.29, 5.48, 16.29], [5.48, 4.22, 16.29], [2.37, 6.85, 17.13], [4.75, 5.48, 17.61], [1.65, 5.6, 18.45], [3.83, 6.85, 18.45], [1.65, 8.11, 18.45], [-0.0, 0.0, 19.31], [2.38, 6.85, 19.79], [3.12, 5.37, 20.63], [8.03, 0.01, 20.61], [5.48, 6.94, 20.61], [4.74, 5.46, 21.64], [2.38, 4.11, 21.95], [3.97, 4.16, 22.8], [6.26, 5.42, 22.74], [4.05, 6.8, 22.75], [2.41, 6.89, 23.2], [1.05, 8.01, 46.3], [7.16, 1.35, 44.85], [3.08, 7.62, 43.39], [1.04, 8.01, 40.39], [7.15, 1.36, 38.93], [3.08, 7.62, 37.48], [1.04, 8.01, 34.45], [7.15, 1.36, 33.0], [3.08, 7.62, 31.54], [1.03, 8.07, 28.53], [7.14, 1.36, 27.06], [3.02, 7.57, 25.61], [-2.34, 6.84, 46.3], [3.77, 0.17, 44.85], [-0.31, 6.44, 43.39], [-2.35, 6.84, 40.39], [3.76, 0.18, 38.93], [-0.31, 6.45, 37.48], [-2.35, 6.84, 34.45], [3.76, 0.18, 33.0], [-0.31, 6.45, 31.54], [-2.36, 6.84, 28.54], [3.73, 0.18, 27.08], [-0.3, 6.45, 25.66], [0.37, 4.49, 46.3], [1.73, 6.05, 44.85], [2.4, 4.09, 43.39], [0.36, 4.49, 40.39], [1.72, 6.06, 38.93], [2.4, 4.1, 37.48], [0.36, 4.49, 34.45], [1.72, 6.06, 33.0], [2.4, 4.1, 31.54], [0.32, 4.47, 28.59], [1.68, 6.03, 27.17], [2.39, 4.1, 25.71], [3.76, 5.66, 46.3], [5.12, 7.22, 44.85], [5.8, 5.27, 43.39], [3.76, 5.66, 40.39], [5.11, 7.23, 38.93], [5.79, 5.27, 37.48], [3.76, 5.66, 34.45], [5.11, 7.23, 33.0], [5.79, 5.27, 31.54], [3.75, 5.71, 28.59], [5.12, 7.23, 27.08], [5.77, 5.26, 25.66], [6.48, 3.31, 46.3], [-1.66, 4.87, 44.85], [-0.99, 2.92, 43.39], [6.47, 3.31, 40.39], [-1.67, 4.88, 38.93], [-0.99, 2.92, 37.48], [6.47, 3.31, 34.45], [-1.67, 4.88, 33.0], [-0.99, 2.92, 31.54], [6.5, 3.3, 28.53], [-1.68, 4.9, 27.08], [-0.93, 2.91, 25.61], [-0.31, 0.96, 46.3], [1.05, 2.52, 44.85], [1.73, 0.57, 43.39], [-0.31, 0.96, 40.39], [1.04, 2.53, 38.93], [1.72, 0.57, 37.48], [-0.31, 0.96, 34.45], [1.04, 2.53, 33.0], [1.72, 0.57, 31.54], [-0.36, 0.95, 28.52], [1.08, 2.52, 27.17], [1.71, 0.6, 25.66], [3.08, 2.14, 46.3], [4.44, 3.7, 44.85], [5.12, 1.74, 43.39], [3.08, 2.14, 40.39], [4.44, 3.71, 38.93], [5.11, 1.75, 37.48], [3.08, 2.14, 34.45], [4.44, 3.71, 33.0], [5.11, 1.75, 31.54], [3.1, 2.12, 28.59], [4.42, 3.75, 27.17], [5.08, 1.82, 25.61]], "relaxed_positions_A": [[0.0, 2.74, 7.46], [0.8, 1.27, 7.65], [0.87, 4.17, 7.65], [3.07, 2.78, 7.65], [2.37, 1.37, 8.53], [7.12, 4.11, 8.8], [1.64, 0.09, 9.8], [3.85, 1.37, 9.8], [1.63, 2.65, 9.8], [0.0, 2.74, 10.67], [2.37, 1.37, 11.13], [0.73, 4.0, 11.97], [-1.45, 2.74, 11.97], [0.73, 1.48, 11.97], [2.37, 4.11, 12.81], [0.0, 2.74, 13.3], [1.65, 2.85, 14.13], [-0.92, 4.11, 14.13], [4.02, 1.26, 14.13], [2.37, 1.37, 14.97], [0.0, 0.0, 15.45], [3.1, 2.63, 16.29], [0.92, 1.37, 16.29], [3.1, 0.11, 16.29], [0.0, 2.74, 17.13], [2.37, 1.37, 17.61], [-0.73, 1.48, 18.45], [1.45, 2.74, 18.45], [-0.73, 4.0, 18.45], [2.37, 4.11, 19.31], [0.0, 2.75, 19.77], [0.73, 1.28, 20.62], [0.91, 4.13, 20.64], [3.09, 2.83, 20.64], [2.35, 1.4, 21.66], [9.49, 0.01, 21.91], [1.57, 0.1, 22.75], [3.87, 1.32, 22.75], [1.64, 2.72, 22.81], [-0.04, 2.75, 23.14], [-2.37, 6.86, 7.46], [-1.57, 5.38, 7.65], [3.25, 0.06, 7.65], [0.7, 6.89, 7.65], [0.0, 5.48, 8.53], [4.75, 8.23, 8.8], [-0.74, 4.2, 9.8], [1.48, 5.48, 9.8], [-0.74, 6.76, 9.8], [-2.37, 6.85, 10.67], [-0.0, 5.48, 11.13], [-1.65, 8.11, 11.97], [-3.83, 6.85, 11.97], [-1.65, 5.6, 11.97], [0.0, 8.23, 12.81], [-2.37, 6.85, 13.3], [-0.73, 6.97, 14.13], [-3.29, 8.23, 14.13], [1.65, 5.37, 14.13], [0.0, 5.48, 14.97], [-2.37, 4.11, 15.45], [0.73, 6.74, 16.29], [-1.45, 5.48, 16.29], [0.73, 4.22, 16.29], [-2.37, 6.85, 17.13], [0.0, 5.48, 17.61], [-3.1, 5.6, 18.45], [-0.92, 6.85, 18.45], [-3.1, 8.11, 18.45], [0.02, 8.22, 19.3], [-2.37, 6.85, 19.68], [-1.65, 5.46, 20.67], [3.23, -0.05, 20.67], [0.74, 6.95, 20.62], [0.04, 5.49, 21.66], [-2.38, 4.1, 21.91], [-0.79, 4.22, 22.75], [1.54, 5.45, 22.81], [-0.7, 6.82, 22.75], [-2.37, 6.85, 22.35], [4.75, 2.74, 7.46], [5.55, 1.27, 7.65], [5.62, 4.17, 7.65], [7.82, 2.78, 7.65], [7.12, 1.37, 8.53], [2.37, 4.11, 8.8], [6.39, 0.09, 9.8], [8.6, 1.37, 9.8], [6.38, 2.65, 9.8], [4.75, 2.74, 10.67], [7.12, 1.37, 11.13], [5.48, 4.0, 11.97], [3.29, 2.74, 11.97], [5.48, 1.48, 11.97], [7.12, 4.11, 12.81], [4.75, 2.74, 13.3], [6.4, 2.85, 14.13], [3.83, 4.11, 14.13], [8.77, 1.26, 14.13], [7.12, 1.37, 14.97], [4.75, 0.0, 15.45], [7.85, 2.63, 16.29], [5.67, 1.37, 16.29], [7.85, 0.11, 16.29], [4.75, 2.74, 17.13], [7.12, 1.37, 17.61], [4.02, 1.48, 18.45], [6.2, 2.74, 18.45], [4.02, 4.0, 18.45], [7.11, 4.09, 19.3], [4.74, 2.74, 19.77], [5.48, 1.26, 20.62], [5.65, 4.11, 20.62], [7.85, 2.85, 20.62], [7.12, 1.37, 21.63], [4.77, 0.0, 21.91], [6.33, 0.1, 22.78], [8.62, 1.32, 22.78], [6.42, 2.69, 22.78], [4.76, 2.7, 23.14], [2.38, 6.86, 7.46], [3.18, 5.38, 7.65], [8.0, 0.06, 7.65], [5.45, 6.89, 7.65], [4.75, 5.48, 8.53], [0.0, 8.23, 8.8], [4.01, 4.2, 9.8], [6.23, 5.48, 9.8], [4.01, 6.76, 9.8], [2.37, 6.85, 10.67], [4.75, 5.48, 11.13], [3.1, 8.11, 11.97], [0.92, 6.85, 11.97], [3.1, 5.6, 11.97], [4.75, 8.23, 12.81], [2.37, 6.85, 13.3], [4.02, 6.97, 14.13], [1.45, 8.23, 14.13], [6.4, 5.37, 14.13], [4.75, 5.48, 14.97], [2.37, 4.11, 15.45], [5.48, 6.74, 16.29], [3.29, 5.48, 16.29], [5.48, 4.22, 16.29], [2.37, 6.85, 17.13], [4.75, 5.48, 17.61], [1.65, 5.6, 18.45], [3.83, 6.85, 18.45], [1.65, 8.11, 18.45], [-0.01, 0.02, 19.3], [2.38, 6.84, 19.77], [3.13, 5.38, 20.64], [8.04, 0.0, 20.62], [5.55, 6.93, 20.67], [4.74, 5.44, 21.66], [2.37, 4.11, 21.92], [3.95, 4.17, 22.81], [6.25, 5.42, 22.75], [4.05, 6.8, 22.75], [2.4, 6.88, 23.14], [1.04, 8.02, 46.29], [7.15, 1.35, 44.83], [3.07, 7.62, 43.38], [1.03, 8.02, 40.37], [7.14, 1.36, 38.92], [3.07, 7.63, 37.46], [1.03, 8.02, 34.44], [7.14, 1.36, 32.98], [3.07, 7.63, 31.53], [1.02, 8.06, 28.51], [7.14, 1.36, 27.05], [3.02, 7.59, 25.6], [-2.36, 6.84, 46.29], [3.76, 0.18, 44.83], [-0.32, 6.45, 43.38], [-2.36, 6.85, 40.37], [3.75, 0.19, 38.92], [-0.33, 6.45, 37.46], [-2.36, 6.85, 34.44], [3.75, 0.19, 32.98], [-0.33, 6.45, 31.53], [-2.36, 6.85, 28.5], [3.73, 0.17, 27.03], [-0.31, 6.44, 25.62], [0.36, 4.49, 46.29], [1.72, 6.05, 44.83], [2.39, 4.1, 43.38], [0.35, 4.5, 40.37], [1.71, 6.06, 38.92], [2.39, 4.1, 37.46], [0.35, 4.5, 34.44], [1.71, 6.06, 32.98], [2.39, 4.1, 31.53], [0.32, 4.48, 28.56], [1.67, 6.03, 27.14], [2.39, 4.1, 25.69], [3.75, 5.67, 46.29], [5.11, 7.23, 44.83], [5.78, 5.27, 43.38], [3.74, 5.67, 40.37], [5.1, 7.24, 38.92], [5.78, 5.28, 37.46], [3.74, 5.67, 34.44], [5.1, 7.24, 32.98], [5.78, 5.28, 31.53], [3.75, 5.71, 28.56], [5.12, 7.23, 27.02], [5.76, 5.27, 25.62], [6.46, 3.32, 46.29], [-1.67, 4.88, 44.83], [-1.0, 2.92, 43.38], [6.46, 3.32, 40.37], [-1.68, 4.89, 38.92], [-1.0, 2.93, 37.46], [6.46, 3.32, 34.44], [-1.68, 4.89, 32.98], [-1.0, 2.93, 31.53], [6.5, 3.31, 28.51], [-1.69, 4.91, 27.03], [-0.95, 2.91, 25.6], [-0.32, 0.97, 46.29], [1.04, 2.53, 44.83], [1.71, 0.57, 43.38], [-0.33, 0.97, 40.37], [1.03, 2.54, 38.92], [1.71, 0.58, 37.46], [-0.33, 0.97, 34.44], [1.03, 2.54, 32.98], [1.71, 0.58, 31.53], [-0.36, 0.94, 28.51], [1.07, 2.52, 27.14], [1.71, 0.6, 25.62], [3.07, 2.14, 46.29], [4.43, 3.7, 44.83], [5.11, 1.75, 43.38], [3.07, 2.15, 40.37], [4.42, 3.71, 38.92], [5.1, 1.75, 37.46], [3.07, 2.15, 34.44], [4.42, 3.71, 32.98], [5.1, 1.75, 31.53], [3.1, 2.12, 28.56], [4.42, 3.76, 27.14], [5.09, 1.81, 25.6]], "largest_force_eV_per_A": 0.037}, "notes_on_the_results": {"warnings": ["The interface has rearranged, moving an atom of Al in Al₂O₃ by 1.3 Å. The work includes that, and another search could end elsewhere."]}, "run_times": ["structure search with the learned potential PET-MAD and D3 (244 atoms): 696 s on 16 vCPUs (AMD EPYC).", "r²SCAN+rVV10 potentials and edges of a bulk crystal in our DFT code, 2 runs (3 to 10 atoms): 5 to 8 s each on 16 vCPUs (AMD EPYC).", "HSE06 band edges of a bulk crystal in our DFT code, 2 runs (3 to 10 atoms): 8 to 20 s each on 16 vCPUs (AMD EPYC, Intel Xeon).", "r²SCAN+rVV10 relaxation of a slab in our DFT code, 3 runs (84 to 244 atoms): 30 to 707 s each on 16 vCPUs (Intel Xeon).", "r²SCAN+rVV10 single point of a slab in our DFT code (244 atoms): 565 s on 60 vCPUs (AMD EPYC).", "r²SCAN+rVV10 single point of a slab in our DFT code, 2 runs (84 to 160 atoms): 52 to 153 s each on 16 vCPUs (AMD EPYC)."]}